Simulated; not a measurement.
{"material": "P6₃/mmc Dy(10-10) on R-3m CuAlO₂(01-12)", "family": "metals on semiconductors and insulators", "design": {"substrate": "CuAlO2", "film": "Dy", "fit": 1}, "method": "One abrupt interface between two stoichiometric slabs in vacuum, at 0 K, with the film strained to the substrate. Indices are on the axes of each space group's standard setting. Each crystal was relaxed beforehand in r²SCAN+rVV10 in VASP. The learned potential PET-MAD ranked its faces and endings, and with D3 chose the arrangement, and but for magnetic metals and some other magnets set the film's thinning and inner displacements and each slab's far face, which DFT holds as they are. r²SCAN+rVV10 in our DFT code (PAW, 480 eV, dipole correction) relaxed up to 6 Å on each side of the interface, and the same atoms of each slab alone, for up to three pairs of endings. The values are those of the pair with the highest work of separation less the cost of its two cuts, which is the potential's less what the bare slabs gain in DFT. Band edges are those of the unstrained bulk crystals in HSE06, plus any spin–orbit shift from r²SCAN in VASP, lined up by the atoms' potentials in each slab's middle, and followed to the interface along any field there.", "check_against_measurements": {"summary": "The barriers were compared with published measurements on 249 pairs, whatever face was measured and with a pair's two barriers related by its measured gap, and were 0.45 eV off for electrons and 0.53 for holes (root mean square), with the largest misses on wide gaps. Their differences between two substrates under one metal beat predicting none, though for electrons only narrowly without the gaps of over 5 eV, but those between two metals on one substrate didn't: they were 0.44 eV off against 0.38, though 70% of those measured at 0.2 eV or more had the right sign. The works were compared with those of 62 pairs, mostly from liquid drops on ceramics or glass and then raised by 28% (the median by which the solid metals' calculated surface energies exceed their liquids' measured surface tensions), and were 0.76 J/m² too high on average, most of all on nitrides, SiC and diamond, and their differences were worse than predicting none (1.04 against 0.54 J/m²). The dipole is unchecked. Where two metals' barriers were calculated to differ by 0.65 eV or more, the measured difference was typically a third of that, so a ranking of metals is the calculation's, and may not hold in real contacts. The 25 electron barriers that were calculated at 0.6 eV or less, with 1.5 eV or more for holes, were 0.5 eV too low on average. About a fifth of the library was added after this comparison: most of its magnets, ordered alloys and semimetals, every crystal of over 24 atoms, and those with Pr, Nd or a noble gas. Eleven electron barriers with those metals, seven of them Cr's, were then 0.77 eV off, or 0.43 without Cr on BN, which was 2.2 eV too low. Three more were stopped unfinished.", "properties": {"electron barrier": {"bar": "missed, with an error in a change of substrate of 0.63 eV, against a bar of 0.40 and 1.31 for predicting no change", "least_change_taken_as_resolved": "0.65 eV"}, "hole barrier": {"bar": "missed, with an error in a change of substrate of 0.80 eV, against a bar of 0.40 and 1.71 for predicting no change", "least_change_taken_as_resolved": "0.8 eV"}}, "failed": {"a barrier's change between two metals on one substrate": "an error of 0.44 eV, against a bar of 0.40 and 0.38 for predicting no change", "work of separation": "an error in a change of 1.04 J/m², against a bar of 0.45 and 0.54 for predicting no change"}}, "known_limit": "Against measurements of liquid metals on crystals with a gap, this method's works of separation did worse than predicting no change. They are those of ideal, clean faces, and can be many times the measured ones, above all on diamond, SiC and nitrides. Where our DFT code holds a lanthanide's 4f shell in the core, it uses pslibrary's PAW files with an added f projector. That projector was set by agreement with VASP, so a repeat in VASP isn't wholly independent. Our DFT code often warns that a k-mesh, which is shifted off Γ, lacks the crystal's symmetry. For 107 bulk crystals with that warning, the HSE06 gaps were within 0.1 eV of VASP's. Its effect on the slabs is untested.", "warnings": ["The 4f electrons of Dy are held in the core, as for a trivalent atom, by pslibrary's PAW files with an added f projector that was set by agreement with VASP.", "Nothing tests how far the two crystals would react in time, or whether this interface could be grown. Other faces, endings or oxygen contents can give very different values."], "caution": "Some of these results are doubtful; see the notes after them.", "substrate": {"formula": "CuAlO2", "space_group": "R-3m", "lattice_lengths_A": [2.834, 2.834, 16.945], "face": "(01-12)", "cells_in_the_ending": 1, "outer_planes_before_relaxing": "O, CuAl at 0.5 Å, O at 1.0 Å, O at 2.4 Å", "on_the_relaxed_bare_face": "each element's outermost atom lies at a depth of 0.0 Å for O, 0.5 Å for Cu and 0.6 Å for Al", "hse06_gap_eV": 3.5, "r2scan_rvv10_gap_without_spin_orbit_coupling_eV": 2.24, "spin_orbit_coupling_included": true, "bare_ionisation_energy_eV": 5.93, "bare_electron_affinity_eV": 2.43}, "film": {"formula": "Dy", "space_group": "P6_3/mmc", "lattice_lengths_A": [3.62, 3.62, 5.563], "face": "(10-10)", "cells_in_the_ending": 1, "outer_planes_before_relaxing": "Dy, Dy at 1.0 Å", "note": "The lattice lengths are the unstrained crystal's, and the bare levels the strained film's.", "bare_work_function_eV": 3.47}, "fit": "5 cells of Dy(10-10) on 6 of CuAlO₂(01-12), with [0001] along [2-1-10], in 100.0 Å² and 232 atoms; the film is strained by +1.9% and −2.5% in the plane and +0.2% along its normal", "values": {"electron_barrier_eV": 1.11, "hole_barrier_eV": 2.39, "work_of_separation_J_per_m2": 1.81, "shortest_distance_across_A": 2.13, "interface_dipole_eV": -0.08}, "standard_errors": {}, "definitions": {"electron_barrier_eV": "The substrate's conduction edge less the Fermi level.", "hole_barrier_eV": "The Fermi level less the substrate's valence edge.", "work_of_separation_J_per_m2": "The energy to part the interface into two relaxed slabs, with the film still strained.", "shortest_distance_across_A": "The shortest distance between an atom of the substrate and one of the film.", "interface_dipole_eV": "How far joining raises the film's levels against the substrate's, from where a common vacuum level puts them."}, "search": ["the learned potential PET-MAD, with D3's dispersion, relaxed 32 placings, and has a work of separation of 1.62 J/m² for this one", "CuAlO₂ ends, before relaxing and in one cell of its face, in O, CuAl at 0.5 Å, O at 1.0 Å, O at 2.4 Å", "Dy ends, before relaxing and in one cell of its face, in Dy, Dy at 1.0 Å", "the potential has no spin, and was given Y in place of Dy"], "other_endings": [], "bonding": "shortest distance across 2.13 Å (Dy–O, the film's atom first); contacts within 1.17 times their covalent radii and 0.7 Å of both atoms' shortest: Dy–O 10.0 per nm² at 2.13–2.92 Å, Dy–Cu 14.0 per nm² at 2.55–3.26 Å, Dy–Al 2.0 per nm² at 3.08–3.10 Å", "structure": {"cell_A": [[5.669, 0.0, 0.0], [0.0, 17.642, 0.0], [0.0, 0.0, 43.2]], "symbols": "O Cu Al O O Cu Al O O Cu Al O O Cu Al O O Cu Al O O Cu Al O O Cu Al O O Cu Al O O Cu Al O O Cu Al O O Cu Al O O Cu Al O O Cu Al O O Cu Al O O Cu Al O O Cu Al O O Cu Al O O Cu Al O O Cu Al O O Cu Al O O Cu Al O O Cu Al O O Cu Al O O Cu Al O O Cu Al O O Cu Al O O Cu Al O O Cu Al O O Cu Al O O Cu Al O O Cu Al O O Cu Al O O Cu Al O O Cu Al O O Cu Al O O Cu Al O O Cu Al O O Cu Al O O Cu Al O O Cu Al O O Cu Al O O Cu Al O O Cu Al O O Cu Al O O Cu Al O O Cu Al O O Cu Al O O Cu Al O Dy Dy Dy Dy Dy Dy Dy Dy Dy Dy Dy Dy Dy Dy Dy Dy Dy Dy Dy Dy Dy Dy Dy Dy Dy Dy Dy Dy Dy Dy Dy Dy Dy Dy Dy Dy Dy Dy Dy Dy", "substrate_atoms": 192, "positions_from_the_learned_potential_A": [[1.42, 2.82, 6.59], [1.42, 1.03, 7.08], [5.67, 3.79, 7.16], [1.42, 5.09, 7.5], [5.67, 3.54, 8.99], [0.0, 1.75, 9.46], [1.42, 4.71, 9.43], [5.67, 5.85, 9.94], [1.42, 4.25, 11.29], [1.42, 2.47, 11.8], [0.0, 5.41, 11.8], [1.42, 0.68, 12.31], [0.0, 4.94, 13.64], [0.0, 3.15, 14.15], [1.42, 0.21, 14.15], [0.0, 1.36, 14.67], [1.42, 5.62, 15.99], [1.42, 3.83, 16.51], [0.0, 0.89, 16.51], [1.42, 2.04, 17.03], [0.0, 0.42, 18.35], [0.0, 4.51, 18.87], [1.42, 1.57, 18.87], [0.0, 2.72, 19.41], [1.41, 1.1, 20.76], [1.4, 5.2, 21.2], [0.01, 2.26, 21.24], [1.43, 3.42, 21.75], [0.04, 1.8, 23.29], [5.57, 17.53, 23.58], [1.5, 3.04, 23.56], [0.03, 4.14, 24.07], [1.42, 8.7, 6.59], [1.42, 6.91, 7.08], [5.67, 9.67, 7.16], [1.42, 10.97, 7.5], [5.67, 9.42, 8.99], [0.0, 7.63, 9.46], [1.42, 10.59, 9.43], [5.67, 11.73, 9.94], [1.42, 10.14, 11.29], [1.42, 8.35, 11.8], [0.0, 11.29, 11.8], [1.42, 6.56, 12.31], [0.0, 10.82, 13.64], [0.0, 9.03, 14.15], [1.42, 6.09, 14.15], [0.0, 7.24, 14.67], [1.42, 11.5, 15.99], [1.42, 9.71, 16.51], [0.0, 6.77, 16.51], [1.42, 7.92, 17.03], [0.0, 6.3, 18.35], [0.0, 10.4, 18.87], [1.42, 7.45, 18.87], [5.67, 8.61, 19.4], [1.41, 7.0, 20.74], [1.39, 11.1, 21.14], [5.67, 8.16, 21.22], [1.41, 9.34, 21.71], [5.67, 7.77, 23.11], [0.04, 5.94, 23.44], [1.48, 9.0, 23.51], [0.03, 9.92, 24.31], [1.42, 14.58, 6.59], [1.42, 12.79, 7.08], [5.67, 15.55, 7.16], [1.42, 16.85, 7.5], [5.67, 15.3, 8.99], [0.0, 13.51, 9.46], [1.42, 16.47, 9.43], [5.67, 17.61, 9.94], [1.42, 16.02, 11.29], [1.42, 14.23, 11.8], [0.0, 17.17, 11.8], [1.42, 12.44, 12.31], [0.0, 16.7, 13.64], [0.0, 14.91, 14.15], [1.42, 11.97, 14.15], [0.0, 13.12, 14.67], [1.42, 17.38, 15.99], [1.42, 15.59, 16.51], [0.0, 12.65, 16.51], [1.42, 13.8, 17.03], [0.0, 12.18, 18.35], [0.0, 16.28, 18.87], [1.42, 13.34, 18.87], [5.66, 14.5, 19.41], [1.4, 12.88, 20.71], [1.38, 16.95, 21.23], [5.64, 14.03, 21.22], [1.41, 15.17, 21.76], [5.67, 13.45, 23.09], [5.56, 11.56, 23.19], [1.42, 14.58, 23.5], [5.61, 15.68, 24.1], [4.25, 2.82, 6.59], [4.25, 1.03, 7.08], [2.83, 3.79, 7.16], [4.25, 5.09, 7.5], [2.83, 3.54, 8.99], [2.84, 1.75, 9.46], [4.25, 4.71, 9.43], [2.83, 5.85, 9.94], [4.25, 4.25, 11.29], [4.25, 2.47, 11.8], [2.83, 5.41, 11.8], [4.25, 0.68, 12.31], [2.83, 4.94, 13.64], [2.83, 3.15, 14.15], [4.25, 0.21, 14.15], [2.83, 1.36, 14.67], [4.25, 5.62, 15.99], [4.25, 3.83, 16.51], [2.83, 0.89, 16.51], [4.25, 2.04, 17.03], [2.83, 0.42, 18.35], [2.83, 4.51, 18.87], [4.25, 1.57, 18.87], [2.84, 2.72, 19.43], [4.27, 1.09, 20.76], [4.3, 5.19, 21.2], [2.85, 2.22, 21.25], [4.28, 3.42, 21.77], [2.86, 1.84, 23.08], [3.07, 0.9, 24.9], [4.24, 3.03, 23.6], [2.85, 3.84, 24.55], [4.25, 8.7, 6.59], [4.25, 6.91, 7.08], [2.83, 9.67, 7.16], [4.25, 10.97, 7.5], [2.83, 9.42, 8.99], [2.84, 7.63, 9.46], [4.25, 10.59, 9.43], [2.83, 11.73, 9.94], [4.25, 10.14, 11.29], [4.25, 8.35, 11.8], [2.83, 11.29, 11.8], [4.25, 6.56, 12.31], [2.83, 10.82, 13.64], [2.83, 9.03, 14.15], [4.25, 6.09, 14.15], [2.83, 7.24, 14.67], [4.25, 11.5, 15.99], [4.25, 9.71, 16.51], [2.83, 6.77, 16.51], [4.25, 7.92, 17.03], [2.83, 6.3, 18.35], [2.83, 10.4, 18.87], [4.25, 7.45, 18.87], [2.84, 8.6, 19.41], [4.26, 6.99, 20.74], [4.25, 11.07, 21.13], [2.84, 8.12, 21.23], [4.25, 9.33, 21.74], [2.83, 7.77, 23.08], [2.39, 6.85, 24.87], [4.22, 8.92, 23.58], [2.85, 9.96, 24.31], [4.25, 14.58, 6.59], [4.25, 12.79, 7.08], [2.83, 15.55, 7.16], [4.25, 16.85, 7.5], [2.83, 15.3, 8.99], [2.84, 13.51, 9.46], [4.25, 16.47, 9.43], [2.83, 17.61, 9.94], [4.25, 16.02, 11.29], [4.25, 14.23, 11.8], [2.83, 17.17, 11.8], [4.25, 12.44, 12.31], [2.83, 16.7, 13.64], [2.83, 14.91, 14.15], [4.25, 11.97, 14.15], [2.83, 13.12, 14.67], [4.25, 17.38, 15.99], [4.25, 15.59, 16.51], [2.83, 12.65, 16.51], [4.25, 13.8, 17.03], [2.83, 12.18, 18.35], [2.83, 16.28, 18.87], [4.25, 13.34, 18.87], [2.83, 14.49, 19.41], [4.25, 12.87, 20.7], [4.27, 16.93, 21.27], [2.83, 13.99, 21.22], [4.21, 15.15, 21.84], [2.81, 13.44, 23.02], [3.19, 12.09, 24.6], [4.16, 14.53, 23.72], [2.64, 15.23, 24.74], [3.26, 11.95, 36.61], [0.43, 13.71, 35.48], [3.27, 13.71, 33.51], [0.43, 11.95, 32.4], [3.26, 11.95, 30.22], [0.39, 10.22, 29.02], [3.29, 13.69, 26.97], [0.3, 11.87, 25.88], [3.26, 15.47, 36.61], [0.43, 17.24, 35.48], [3.27, 17.24, 33.51], [0.43, 15.48, 32.4], [3.28, 15.43, 30.28], [0.45, 13.71, 29.09], [3.36, 17.3, 27.33], [0.72, 15.66, 26.15], [3.26, 1.36, 36.61], [0.43, 3.12, 35.48], [3.27, 3.13, 33.51], [0.43, 1.36, 32.4], [3.29, 1.38, 30.31], [0.49, 17.26, 29.28], [3.12, 3.12, 26.79], [0.28, 1.28, 26.13], [3.26, 4.89, 36.61], [0.43, 6.65, 35.48], [3.27, 6.66, 33.51], [0.43, 4.89, 32.4], [3.23, 4.86, 30.3], [0.38, 3.12, 29.08], [3.26, 6.67, 27.42], [0.46, 4.96, 26.12], [3.26, 8.42, 36.61], [0.43, 10.18, 35.48], [3.27, 10.19, 33.51], [0.43, 8.42, 32.4], [3.24, 8.47, 30.28], [0.42, 6.65, 29.35], [3.13, 10.15, 26.69], [0.32, 8.28, 26.29]], "relaxed_positions_A": [[1.42, 2.82, 6.59], [1.42, 1.03, 7.08], [5.67, 3.79, 7.16], [1.42, 5.09, 7.5], [5.67, 3.54, 8.99], [0.0, 1.75, 9.46], [1.42, 4.71, 9.43], [5.67, 5.85, 9.94], [1.42, 4.25, 11.29], [1.42, 2.47, 11.8], [0.0, 5.41, 11.8], [1.42, 0.68, 12.31], [0.0, 4.94, 13.64], [0.0, 3.15, 14.15], [1.42, 0.21, 14.15], [0.0, 1.36, 14.67], [1.42, 5.62, 15.99], [1.42, 3.83, 16.51], [0.0, 0.89, 16.51], [1.42, 2.04, 17.03], [0.0, 0.42, 18.35], [0.0, 4.51, 18.87], [1.42, 1.57, 18.87], [-0.01, 2.73, 19.4], [1.38, 1.07, 20.71], [1.37, 5.2, 21.19], [-0.04, 2.22, 21.24], [1.37, 3.42, 21.73], [-0.08, 1.82, 23.07], [5.38, 18.59, 24.93], [1.34, 2.9, 23.52], [-0.12, 4.07, 24.18], [1.42, 8.7, 6.59], [1.42, 6.91, 7.08], [5.67, 9.67, 7.16], [1.42, 10.97, 7.5], [5.67, 9.42, 8.99], [0.0, 7.63, 9.46], [1.42, 10.59, 9.43], [5.67, 11.73, 9.94], [1.42, 10.14, 11.29], [1.42, 8.35, 11.8], [0.0, 11.29, 11.8], [1.42, 6.56, 12.31], [0.0, 10.82, 13.64], [0.0, 9.03, 14.15], [1.42, 6.09, 14.15], [0.0, 7.24, 14.67], [1.42, 11.5, 15.99], [1.42, 9.71, 16.51], [0.0, 6.77, 16.51], [1.42, 7.92, 17.03], [0.0, 6.3, 18.35], [0.0, 10.4, 18.87], [1.42, 7.45, 18.87], [5.68, 8.61, 19.39], [1.43, 6.99, 20.71], [1.42, 11.07, 21.15], [5.7, 8.14, 21.23], [1.45, 9.32, 21.73], [5.72, 7.69, 23.08], [-0.31, 5.9, 23.55], [1.56, 8.87, 23.54], [0.12, 9.83, 24.32], [1.42, 14.58, 6.59], [1.42, 12.79, 7.08], [5.67, 15.55, 7.16], [1.42, 16.85, 7.5], [5.67, 15.3, 8.99], [0.0, 13.51, 9.46], [1.42, 16.47, 9.43], [5.67, 17.61, 9.94], [1.42, 16.02, 11.29], [1.42, 14.23, 11.8], [0.0, 17.17, 11.8], [1.42, 12.44, 12.31], [0.0, 16.7, 13.64], [0.0, 14.91, 14.15], [1.42, 11.97, 14.15], [0.0, 13.12, 14.67], [1.42, 17.38, 15.99], [1.42, 15.59, 16.51], [0.0, 12.65, 16.51], [1.42, 13.8, 17.03], [0.0, 12.18, 18.35], [0.0, 16.28, 18.87], [1.42, 13.34, 18.87], [5.67, 14.5, 19.4], [1.41, 12.86, 20.68], [1.4, 16.91, 21.22], [5.66, 14.0, 21.23], [1.42, 15.13, 21.83], [5.68, 13.31, 22.99], [5.62, 11.49, 23.36], [1.42, 14.42, 23.57], [5.66, 15.28, 24.39], [4.25, 2.82, 6.59], [4.25, 1.03, 7.08], [2.83, 3.79, 7.16], [4.25, 5.09, 7.5], [2.83, 3.54, 8.99], [2.84, 1.75, 9.46], [4.25, 4.71, 9.43], [2.83, 5.85, 9.94], [4.25, 4.25, 11.29], [4.25, 2.47, 11.8], [2.83, 5.41, 11.8], [4.25, 0.68, 12.31], [2.83, 4.94, 13.64], [2.83, 3.15, 14.15], [4.25, 0.21, 14.15], [2.83, 1.36, 14.67], [4.25, 5.62, 15.99], [4.25, 3.83, 16.51], [2.83, 0.89, 16.51], [4.25, 2.04, 17.03], [2.83, 0.42, 18.35], [2.83, 4.51, 18.87], [4.25, 1.57, 18.87], [2.82, 2.72, 19.39], [4.23, 1.07, 20.71], [4.25, 5.2, 21.18], [2.79, 2.21, 21.23], [4.18, 3.43, 21.73], [2.77, 1.78, 23.04], [2.72, 0.84, 24.89], [4.15, 2.95, 23.52], [2.68, 3.77, 24.5], [4.25, 8.7, 6.59], [4.25, 6.91, 7.08], [2.83, 9.67, 7.16], [4.25, 10.97, 7.5], [2.83, 9.42, 8.99], [2.84, 7.63, 9.46], [4.25, 10.59, 9.43], [2.83, 11.73, 9.94], [4.25, 10.14, 11.29], [4.25, 8.35, 11.8], [2.83, 11.29, 11.8], [4.25, 6.56, 12.31], [2.83, 10.82, 13.64], [2.83, 9.03, 14.15], [4.25, 6.09, 14.15], [2.83, 7.24, 14.67], [4.25, 11.5, 15.99], [4.25, 9.71, 16.51], [2.83, 6.77, 16.51], [4.25, 7.92, 17.03], [2.83, 6.3, 18.35], [2.83, 10.4, 18.87], [4.25, 7.45, 18.87], [2.85, 8.61, 19.39], [4.28, 6.99, 20.71], [4.28, 11.07, 21.15], [2.87, 8.12, 21.25], [4.31, 9.32, 21.75], [2.9, 7.71, 23.05], [3.14, 7.28, 25.31], [4.28, 8.84, 23.59], [2.91, 9.95, 24.24], [4.25, 14.58, 6.59], [4.25, 12.79, 7.08], [2.83, 15.55, 7.16], [4.25, 16.85, 7.5], [2.83, 15.3, 8.99], [2.84, 13.51, 9.46], [4.25, 16.47, 9.43], [2.83, 17.61, 9.94], [4.25, 16.02, 11.29], [4.25, 14.23, 11.8], [2.83, 17.17, 11.8], [4.25, 12.44, 12.31], [2.83, 16.7, 13.64], [2.83, 14.91, 14.15], [4.25, 11.97, 14.15], [2.83, 13.12, 14.67], [4.25, 17.38, 15.99], [4.25, 15.59, 16.51], [2.83, 12.65, 16.51], [4.25, 13.8, 17.03], [2.83, 12.18, 18.35], [2.83, 16.28, 18.87], [4.25, 13.34, 18.87], [2.84, 14.5, 19.4], [4.25, 12.85, 20.68], [4.24, 16.91, 21.23], [2.84, 13.97, 21.25], [4.24, 15.13, 21.87], [2.83, 13.36, 23.0], [3.34, 12.04, 24.63], [4.21, 14.46, 23.67], [2.75, 15.14, 24.73], [3.51, 12.33, 36.53], [0.68, 14.09, 35.4], [3.52, 14.1, 33.43], [0.69, 12.33, 32.32], [3.49, 12.31, 30.12], [0.61, 10.54, 29.0], [3.41, 13.84, 26.88], [0.4, 11.9, 26.05], [3.51, 15.86, 36.53], [0.68, 17.62, 35.4], [3.52, 17.63, 33.43], [0.69, 15.86, 32.32], [3.53, 15.78, 30.13], [0.66, 14.07, 29.01], [3.98, 17.63, 27.26], [1.12, 16.17, 25.96], [3.51, 1.75, 36.53], [0.68, 3.51, 35.4], [3.52, 3.51, 33.43], [0.69, 1.75, 32.32], [3.57, 1.85, 30.05], [0.75, 17.48, 29.46], [3.98, 3.43, 26.56], [1.22, 1.75, 27.08], [3.51, 5.27, 36.53], [0.68, 7.04, 35.4], [3.52, 7.04, 33.43], [0.69, 5.28, 32.32], [3.54, 5.3, 30.55], [0.74, 3.99, 29.08], [3.51, 6.52, 27.71], [1.23, 5.12, 25.72], [3.51, 8.8, 36.53], [0.68, 10.56, 35.4], [3.52, 10.57, 33.43], [0.69, 8.8, 32.32], [3.52, 8.86, 30.24], [0.7, 7.14, 29.49], [3.2, 9.99, 26.54], [0.32, 8.35, 26.34]], "largest_force_eV_per_A": 0.151}, "notes_on_the_results": {"warnings": ["The joined cell has rearranged, moving an atom of Cu in CuAlO₂ by 2.3 Å and an atom of Dy in Dy by 1.2 Å, and another search could end elsewhere.", "The crystals have begun to react or mix, and the values include that. These atoms have lost at least half of their shortest bonds to their own crystal, and are bonded to the other: 3 Cu of CuAlO₂ (from O to Dy)."]}, "run_times": ["structure search with the learned potential PET-MAD and D3 (232 atoms): 709 s on 16 vCPUs (AMD EPYC).", "r²SCAN+rVV10 potentials and edges of a bulk crystal in our DFT code (4 atoms): 5 s on 16 vCPUs (AMD EPYC).", "HSE06 band edges of a bulk crystal in our DFT code (4 atoms): 6 s on 16 vCPUs (AMD EPYC).", "r²SCAN+rVV10 relaxation of a slab in our DFT code, 4 runs (40 to 232 atoms): 62 to 4,357 s each on 16 vCPUs (AMD EPYC, Intel Xeon).", "r²SCAN+rVV10 single point of a slab in our DFT code, 3 runs (40 to 232 atoms): 24 to 616 s each on 16 vCPUs (AMD EPYC)."]}